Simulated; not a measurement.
{"formula": "AgB2O4", "space_group": "I-42d", "property": "Bader charges", "method": {"name": "r²SCAN, with Bader's analysis of the density", "program": "our DFT code", "known_error": "In our tests on over 100 crystals, our DFT code's and VASP's mean charges of an element differed by 0.01 e in the median, and by about 0.3 e at most, in perchlorates, where our DFT code's match a calculation with all the electrons."}, "notes": ["A Bader charge is not an oxidation state: in a salt it's usually smaller, and in an alloy it also counts how the atoms share the space.", "Our own script averages the atoms' charges, and gives any maximum of the density on a bond between two like atoms of a non-metal or metalloid to those atoms.", "The remaining notes are on the crystal's structure and ground state.", "r²SCAN can choose the wrong magnetic order, or give one to a crystal that really has none."], "caution": "The crystal's structure or ground state is in some doubt; see the notes after the results.", "values": {"mean_charges_e": {"Ag": 1.08, "B": 2.44, "O": -1.49}, "mean_basin_volumes_Å3": {"Ag": 17.8, "B": 1.2, "O": 12.0}}, "structure": {"cell": {"a": 11.909, "c": 5.828}, "sites": [["Ag", "4a", 0, 0, 0], ["Ag", "8d", 0.4194, 0.25, 0.125], ["B", "8d", 0.9997, 0.25, 0.125], ["B", "16e", 0.1492, 0.6851, 0.4451], ["O", "8d", 0.2448, 0.25, 0.125], ["O", "8d", 0.5944, 0.25, 0.125], ["O", "16e", 0.0694, 0.6685, 0.2531], ["O", "16e", 0.0724, 0.1821, 0.2794]], "relaxed_in": "r²SCAN", "starting_structure": "a guess, made by putting other elements into another crystal's structure, and relaxing or resizing it with learned potentials"}, "ground_state": {"method": "r²SCAN", "program": "our DFT code", "energy_above_hull_meV_per_atom": 0, "magnetic_order": "ferrimagnetic", "kind_of_order_is_decided_in_this_method": false}, "notes_on_the_results": {"notes": ["The remaining notes are on the crystal's structure and ground state.", "The magnetic order is undecided, since the lowest states are too close to rank with confidence.", "Without a U, the gap in r²SCAN of a compound with moments on an open d shell can be several times too narrow."]}, "run_times": {"this_property": ["Our DFT code, r²SCAN single point with Bader charges (42 atoms, 160 k-points, spin-polarised): 1.7 min on 16 vCPUs (AMD EPYC)."]}}